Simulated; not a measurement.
{"material": "Fm-3m CaF₂(111) on P4/nmm NdSF(001)", "family": "junctions of semiconductors and insulators", "design": {"substrate": "NdSF", "film": "CaF2", "fit": 1}, "method": "One abrupt interface between two stoichiometric slabs in vacuum, at 0 K, with the film strained to the substrate. Indices are on the axes of each space group's standard setting. Each crystal was relaxed beforehand in r²SCAN+rVV10 in VASP. The learned potential PET-MAD ranked its faces and endings, and with D3 chose the arrangement, and but for magnetic metals and some other magnets set the film's thinning and inner displacements and each slab's far face, which DFT holds as they are. r²SCAN+rVV10 in our DFT code (PAW, 480 eV, dipole correction) relaxed up to 6 Å on each side of the interface, and the same atoms of each slab alone, for up to three pairs of endings. The values are those of the pair with the highest work of separation less the cost of its two cuts, which is the potential's less what the bare slabs gain in DFT. Band edges are those of the unstrained bulk crystals in HSE06, plus any spin–orbit shift from r²SCAN in VASP, lined up by the atoms' potentials in each slab's middle, and followed to the interface along any field there.", "check_against_measurements": {"summary": "The valence offsets were compared with published measurements on 103 pairs, whatever face was measured, and the conduction offsets on 40, many of them derived from measured gaps. They were 0.91 and 0.93 eV off (root mean square). Half of the valence offsets were within 0.38 eV, but 19 missed by over 1 eV, and the worst by 3.9 eV. Sorted afterwards, those with a face that is said to be made neutral by a partly filled plane, or with a warning of a field, did no better than predicting no change, and those with a gap of over 6 eV were about 1.2 eV off. The work and the dipole are unchecked. About a fifth of the library was added after this comparison: most of its magnets, ordered alloys and semimetals, every crystal of over 24 atoms, and those with Pr, Nd or a noble gas.", "properties": {"valence offset": {"bar": "missed, with a mean error in a change of 0.92 eV, against a bar of 0.35 and 1.76 for predicting no change", "least_change_taken_as_resolved": "0.95 eV"}, "conduction offset": {"bar": "missed, with a mean error in a change of 0.70 eV, against a bar of 0.35 and 1.42 for predicting no change", "least_change_taken_as_resolved": "0.95 eV"}}}, "known_limit": "Our DFT code often warns that a k-mesh, which is shifted off Γ, lacks the crystal's symmetry. For 107 bulk crystals with that warning, the HSE06 gaps were within 0.1 eV of VASP's. Its effect on the slabs is untested.", "warnings": ["The 4f electrons of Nd are held in the core, as for a trivalent atom, by pslibrary's PAW files with an added f projector that was set by agreement with VASP.", "In real NdSF, 4f levels can lie inside this gap, which may then be narrower, and neither code has them.", "Nothing tests how far the two crystals would react in time, or whether this interface could be grown. Other faces, endings or oxygen contents can give very different values."], "caution": "Some of these results are doubtful; see the notes after them.", "substrate": {"formula": "NdSF", "space_group": "P4/nmm", "lattice_lengths_A": [3.932, 3.932, 6.899], "face": "(001)", "cells_in_the_ending": 1, "outer_planes_before_relaxing": "S, Nd at 0.9 Å, F₂ at 2.4 Å", "on_the_relaxed_bare_face": "each element's outermost atom lies at a depth of 0.0 Å for S, 0.9 Å for Nd and 2.5 Å for F", "hse06_gap_eV": 2.05, "r2scan_rvv10_gap_without_spin_orbit_coupling_eV": 1.61, "spin_orbit_coupling_included": true, "bare_ionisation_energy_eV": 6.93, "bare_electron_affinity_eV": 4.88}, "film": {"formula": "CaF2", "space_group": "Fm-3m", "lattice_lengths_A": [5.427, 5.427, 5.427], "face": "(111)", "cells_in_the_ending": 1, "outer_planes_before_relaxing": "F, Ca at 0.8 Å, F at 1.6 Å", "on_the_relaxed_bare_face": "each element's outermost atom lies at a depth of 0.0 Å for F and 0.8 Å for Ca", "note": "The lattice lengths are the unstrained crystal's, and the bare levels the strained film's.", "hse06_gap_eV": 9.49, "r2scan_rvv10_gap_without_spin_orbit_coupling_eV": 7.94, "spin_orbit_coupling_included": false, "bare_ionisation_energy_eV": 9.66, "bare_electron_affinity_eV": 0.16}, "fit": "6 cells of CaF₂(111) on 5 of NdSF(001), with [10-1] along [100], in 77.3 Å² and 198 atoms; the film is strained by +2.5% and −1.4% in the plane and −0.4% along its normal", "values": {"valence_offset_eV": -4.12, "conduction_offset_eV": 3.32, "work_of_separation_J_per_m2": 0.63, "shortest_distance_across_A": 2.21, "interface_dipole_eV": -1.39, "alignment": "straddling (type I), with the lower conduction edge in NdSF and the higher valence edge in NdSF"}, "standard_errors": {}, "definitions": {"valence_offset_eV": "The film's valence edge less the substrate's.", "conduction_offset_eV": "The film's conduction edge less the substrate's.", "work_of_separation_J_per_m2": "The energy to part the interface into two relaxed slabs, with the film still strained.", "shortest_distance_across_A": "The shortest distance between an atom of the substrate and one of the film.", "interface_dipole_eV": "How far joining raises the film's levels against the substrate's, from where a common vacuum level puts them."}, "search": ["the learned potential PET-MAD, with D3's dispersion, relaxed 32 placings, and has a work of separation of 0.63 J/m² for this one", "NdSF ends, before relaxing and in one cell of its face, in S, Nd at 0.9 Å, F₂ at 2.4 Å", "CaF₂ ends, before relaxing and in one cell of its face, in F, Ca at 0.8 Å, F at 1.6 Å", "the potential has no spin, and was given La in place of Nd"], "other_endings": [], "bonding": "shortest distance across 2.21 Å (F–Nd, the film's atom first); contacts within 1.17 times their covalent radii and 0.7 Å of both atoms' shortest: F–Nd 6.5 per nm² at 2.21–2.89 Å, Ca–S 6.5 per nm² at 2.86–3.05 Å", "structure": {"cell_A": [[3.932, 0.0, 0.0], [0.0, 19.66, 0.0], [0.0, 0.0, 51.84]], "symbols": "S Nd F F Nd S S Nd F F Nd S S Nd F F Nd S S Nd F F Nd S S Nd F F Nd S S Nd F F Nd S S Nd F F Nd S S Nd F F Nd S S Nd F F Nd S S Nd F F Nd S S Nd F F Nd S S Nd F F Nd S S Nd F F Nd S S Nd F F Nd S S Nd F F Nd S F Ca F F Ca F F Ca F F Ca F F Ca F F Ca F F Ca F F Ca F F Ca F F Ca F F Ca F F Ca F F Ca F F Ca F F Ca F F Ca F F Ca F F Ca F F Ca F F Ca F F Ca F F Ca F F Ca F F Ca F F Ca F F Ca F F Ca F F Ca F F Ca F F Ca F F Ca F F Ca F F Ca F F Ca F F Ca F F Ca F", "substrate_atoms": 90, "positions_from_the_learned_potential_A": [[1.97, 19.66, 6.74], [0.01, 1.96, 7.69], [0.01, 19.66, 9.35], [1.97, 1.96, 9.35], [1.97, 19.66, 10.99], [0.0, 1.97, 11.89], [1.97, 0.0, 13.94], [0.0, 1.97, 14.79], [0.0, 0.0, 16.36], [1.97, 1.97, 16.36], [1.97, 0.0, 17.93], [0.0, 1.97, 18.78], [1.97, 0.0, 20.84], [3.93, 1.96, 21.74], [0.01, 0.0, 23.34], [1.96, 1.97, 23.33], [1.97, 0.03, 25.02], [3.9, 2.0, 25.81], [1.97, 3.93, 6.74], [0.01, 5.89, 7.69], [0.01, 3.93, 9.35], [1.97, 5.89, 9.35], [1.97, 3.93, 10.99], [0.0, 5.9, 11.89], [1.97, 3.93, 13.94], [0.0, 5.9, 14.79], [0.0, 3.93, 16.36], [1.97, 5.9, 16.36], [1.97, 3.93, 17.93], [0.0, 5.9, 18.78], [1.97, 3.93, 20.84], [3.93, 5.89, 21.74], [3.92, 3.95, 23.33], [1.96, 5.9, 23.37], [1.92, 3.91, 24.99], [3.91, 5.86, 25.94], [1.97, 7.86, 6.74], [0.01, 9.82, 7.69], [0.01, 7.86, 9.35], [1.97, 9.83, 9.35], [1.97, 7.86, 10.99], [0.0, 9.83, 11.89], [1.97, 7.86, 13.94], [0.0, 9.83, 14.79], [0.0, 7.86, 16.36], [1.97, 9.83, 16.36], [1.97, 7.86, 17.93], [0.0, 9.83, 18.78], [1.97, 7.86, 20.84], [0.0, 9.82, 21.75], [0.0, 7.84, 23.37], [1.97, 9.8, 23.4], [1.99, 7.81, 25.05], [3.93, 9.68, 26.01], [1.97, 11.8, 6.74], [0.01, 13.76, 7.69], [0.01, 11.79, 9.35], [1.97, 13.76, 9.35], [1.97, 11.79, 10.99], [0.0, 13.76, 11.89], [1.97, 11.8, 13.94], [0.0, 13.76, 14.79], [0.0, 11.8, 16.36], [1.97, 13.76, 16.36], [1.97, 11.8, 17.93], [0.0, 13.76, 18.78], [1.97, 11.8, 20.84], [0.0, 13.77, 21.77], [0.0, 11.77, 23.41], [1.98, 13.76, 23.39], [1.95, 11.78, 25.02], [0.0, 13.8, 25.98], [1.97, 15.73, 6.74], [0.01, 17.69, 7.69], [0.01, 15.72, 9.35], [1.97, 17.69, 9.35], [1.97, 15.73, 10.99], [0.0, 17.69, 11.89], [1.97, 15.73, 13.94], [0.0, 17.69, 14.79], [0.0, 15.73, 16.36], [1.97, 17.69, 16.36], [1.97, 15.73, 17.93], [0.0, 17.69, 18.78], [1.97, 15.73, 20.84], [0.01, 17.7, 21.77], [0.02, 15.74, 23.4], [1.98, 17.7, 23.38], [2.01, 15.78, 25.09], [0.04, 17.79, 25.95], [2.64, 5.22, 45.1], [0.67, 4.12, 44.3], [2.64, 3.04, 43.52], [0.67, 4.08, 41.97], [2.63, 3.0, 41.2], [2.64, 5.19, 40.41], [2.64, 2.96, 38.85], [2.63, 5.16, 38.07], [0.67, 4.08, 37.29], [2.64, 5.14, 35.72], [0.67, 4.06, 34.95], [2.64, 2.99, 34.17], [0.69, 4.06, 32.55], [2.72, 2.95, 31.8], [2.61, 5.17, 30.94], [2.92, 2.96, 29.34], [2.62, 5.28, 28.63], [1.54, 3.84, 27.39], [0.68, 1.94, 45.1], [2.64, 0.84, 44.3], [0.68, 19.42, 43.52], [2.64, 0.81, 41.97], [0.67, 19.38, 41.2], [0.67, 1.92, 40.41], [0.67, 19.34, 38.85], [0.67, 1.88, 38.07], [2.64, 0.8, 37.29], [0.67, 1.87, 35.72], [2.63, 0.79, 34.95], [0.67, 19.37, 34.17], [2.66, 0.75, 32.51], [0.62, 19.32, 31.74], [0.82, 1.94, 30.96], [0.36, 19.52, 29.38], [0.91, 1.89, 28.6], [2.09, 0.31, 27.43], [2.64, 18.33, 45.1], [0.67, 17.23, 44.3], [2.64, 16.15, 43.52], [0.67, 17.19, 41.97], [2.63, 16.11, 41.2], [2.64, 18.3, 40.41], [2.64, 16.07, 38.85], [2.63, 18.26, 38.07], [0.67, 17.19, 37.29], [2.64, 18.25, 35.72], [0.67, 17.17, 34.95], [2.64, 16.09, 34.17], [0.63, 17.16, 32.59], [2.64, 16.05, 31.88], [2.5, 18.17, 30.94], [0.39, 16.96, 29.22], [2.4, 18.09, 28.65], [2.18, 15.98, 27.45], [0.68, 15.05, 45.1], [2.64, 13.95, 44.3], [0.68, 12.87, 43.52], [2.64, 13.91, 41.97], [0.67, 12.83, 41.2], [0.67, 15.02, 40.41], [0.67, 12.79, 38.85], [0.67, 14.99, 38.07], [2.64, 13.91, 37.29], [0.67, 14.97, 35.72], [2.63, 13.89, 34.95], [0.67, 12.82, 34.17], [2.65, 13.9, 32.63], [0.7, 12.82, 31.92], [0.69, 14.99, 31.07], [0.75, 12.5, 29.64], [0.65, 14.85, 28.7], [2.64, 14.13, 29.33], [2.64, 11.77, 45.1], [0.67, 10.67, 44.3], [2.64, 9.59, 43.52], [0.67, 10.64, 41.97], [2.63, 9.55, 41.2], [2.64, 11.75, 40.41], [2.64, 9.51, 38.85], [2.63, 11.71, 38.07], [0.67, 10.63, 37.29], [2.64, 11.7, 35.72], [0.67, 10.62, 34.95], [2.64, 9.54, 34.17], [0.67, 10.52, 32.6], [2.61, 9.5, 31.87], [2.67, 11.68, 31.26], [2.53, 9.63, 29.39], [2.74, 11.87, 29.03], [1.67, 11.67, 27.22], [0.68, 8.49, 45.1], [2.64, 7.4, 44.3], [0.68, 6.32, 43.52], [2.64, 7.36, 41.97], [0.67, 6.28, 41.2], [0.67, 8.47, 40.41], [0.67, 6.24, 38.85], [0.67, 8.43, 38.07], [2.64, 7.36, 37.29], [0.67, 8.42, 35.72], [2.63, 7.34, 34.95], [0.67, 6.26, 34.17], [2.61, 7.3, 32.55], [0.65, 6.22, 31.83], [0.6, 8.4, 30.92], [0.62, 6.19, 29.35], [0.46, 8.43, 28.65], [2.34, 7.52, 27.77]], "relaxed_positions_A": [[1.97, 19.66, 6.74], [0.01, 1.96, 7.69], [0.01, 19.66, 9.35], [1.97, 1.96, 9.35], [1.97, 19.66, 10.99], [0.0, 1.97, 11.89], [1.97, 0.0, 13.94], [0.0, 1.97, 14.79], [0.0, 0.0, 16.36], [1.97, 1.97, 16.36], [1.97, 0.0, 17.93], [0.0, 1.97, 18.78], [1.97, 0.0, 20.84], [3.93, 1.96, 21.69], [0.0, 0.0, 23.24], [1.95, 1.98, 23.22], [1.98, 0.04, 24.84], [3.89, 2.0, 25.63], [1.97, 3.93, 6.74], [0.01, 5.89, 7.69], [0.01, 3.93, 9.35], [1.97, 5.89, 9.35], [1.97, 3.93, 10.99], [0.0, 5.9, 11.89], [1.97, 3.93, 13.94], [0.0, 5.9, 14.79], [0.0, 3.93, 16.36], [1.97, 5.9, 16.36], [1.97, 3.93, 17.93], [0.0, 5.9, 18.78], [1.97, 3.93, 20.84], [3.93, 5.89, 21.67], [3.91, 3.96, 23.23], [1.95, 5.9, 23.26], [1.91, 3.92, 24.81], [3.91, 5.89, 25.77], [1.97, 7.86, 6.74], [0.01, 9.82, 7.69], [0.01, 7.86, 9.35], [1.97, 9.83, 9.35], [1.97, 7.86, 10.99], [0.0, 9.83, 11.89], [1.97, 7.86, 13.94], [0.0, 9.83, 14.79], [0.0, 7.86, 16.36], [1.97, 9.83, 16.36], [1.97, 7.86, 17.93], [0.0, 9.83, 18.78], [1.97, 7.86, 20.84], [0.0, 9.82, 21.68], [0.0, 7.84, 23.25], [1.97, 9.8, 23.28], [1.98, 7.82, 24.82], [3.93, 9.66, 25.81], [1.97, 11.8, 6.74], [0.01, 13.76, 7.69], [0.01, 11.79, 9.35], [1.97, 13.76, 9.35], [1.97, 11.79, 10.99], [0.0, 13.76, 11.89], [1.97, 11.8, 13.94], [0.0, 13.76, 14.79], [0.0, 11.8, 16.36], [1.97, 13.76, 16.36], [1.97, 11.8, 17.93], [0.0, 13.76, 18.78], [1.97, 11.8, 20.84], [0.0, 13.78, 21.71], [-0.0, 11.77, 23.31], [1.97, 13.77, 23.29], [1.94, 11.78, 24.83], [-0.0, 13.79, 25.8], [1.97, 15.73, 6.74], [0.01, 17.69, 7.69], [0.01, 15.72, 9.35], [1.97, 17.69, 9.35], [1.97, 15.73, 10.99], [0.0, 17.69, 11.89], [1.97, 15.73, 13.94], [0.0, 17.69, 14.79], [0.0, 15.73, 16.36], [1.97, 17.69, 16.36], [1.97, 15.73, 17.93], [0.0, 17.69, 18.78], [1.97, 15.73, 20.84], [0.01, 17.7, 21.71], [0.02, 15.74, 23.3], [1.98, 17.7, 23.28], [2.01, 15.78, 24.9], [0.05, 17.79, 25.78], [2.65, 5.23, 44.86], [0.68, 4.13, 44.06], [2.65, 3.05, 43.27], [0.67, 4.09, 41.73], [2.64, 3.01, 40.95], [2.64, 5.2, 40.17], [2.64, 2.97, 38.6], [2.64, 5.16, 37.82], [0.67, 4.09, 37.04], [2.64, 5.15, 35.48], [0.67, 4.07, 34.7], [2.64, 2.99, 33.92], [0.69, 4.07, 32.34], [2.72, 2.94, 31.54], [2.61, 5.17, 30.73], [2.91, 2.95, 29.14], [2.61, 5.3, 28.39], [1.6, 3.83, 27.16], [0.68, 1.95, 44.86], [2.64, 0.85, 44.06], [0.68, 19.43, 43.27], [2.64, 0.81, 41.73], [0.67, 19.39, 40.95], [0.67, 1.92, 40.17], [0.67, 19.35, 38.6], [0.67, 1.89, 37.82], [2.64, 0.81, 37.04], [0.67, 1.87, 35.48], [2.64, 0.8, 34.7], [0.67, 19.38, 33.92], [2.66, 0.75, 32.31], [0.61, 19.32, 31.48], [0.81, 1.93, 30.76], [0.34, 19.52, 29.16], [0.9, 1.89, 28.33], [2.08, 0.28, 27.21], [2.65, 18.33, 44.86], [0.68, 17.23, 44.06], [2.65, 16.15, 43.27], [0.67, 17.2, 41.73], [2.64, 16.11, 40.95], [2.64, 18.31, 40.17], [2.64, 16.07, 38.6], [2.64, 18.27, 37.82], [0.67, 17.19, 37.04], [2.64, 18.26, 35.48], [0.67, 17.18, 34.7], [2.64, 16.1, 33.92], [0.63, 17.17, 32.37], [2.66, 16.05, 31.6], [2.5, 18.18, 30.72], [0.4, 16.93, 29.07], [2.42, 18.07, 28.39], [2.18, 15.96, 27.25], [0.68, 15.06, 44.86], [2.64, 13.96, 44.06], [0.68, 12.88, 43.27], [2.64, 13.92, 41.73], [0.67, 12.84, 40.95], [0.67, 15.03, 40.17], [0.67, 12.8, 38.6], [0.67, 14.99, 37.82], [2.64, 13.92, 37.04], [0.67, 14.98, 35.48], [2.64, 13.9, 34.7], [0.67, 12.82, 33.92], [2.66, 13.9, 32.42], [0.71, 12.83, 31.67], [0.69, 14.99, 30.89], [0.76, 12.52, 29.41], [0.64, 14.84, 28.46], [2.64, 14.17, 29.2], [2.65, 11.78, 44.86], [0.68, 10.68, 44.06], [2.65, 9.6, 43.27], [0.67, 10.64, 41.73], [2.64, 9.56, 40.95], [2.64, 11.75, 40.17], [2.64, 9.52, 38.6], [2.64, 11.72, 37.82], [0.67, 10.64, 37.04], [2.64, 11.7, 35.48], [0.67, 10.63, 34.7], [2.64, 9.55, 33.92], [0.68, 10.53, 32.38], [2.62, 9.51, 31.61], [2.68, 11.7, 31.04], [2.56, 9.67, 29.21], [2.76, 11.89, 28.78], [1.67, 11.66, 27.01], [0.68, 8.5, 44.86], [2.64, 7.4, 44.06], [0.68, 6.32, 43.27], [2.64, 7.37, 41.73], [0.67, 6.28, 40.95], [0.67, 8.48, 40.17], [0.67, 6.24, 38.6], [0.67, 8.44, 37.82], [2.64, 7.36, 37.04], [0.67, 8.43, 35.48], [2.64, 7.35, 34.7], [0.67, 6.27, 33.92], [2.62, 7.31, 32.34], [0.66, 6.22, 31.57], [0.62, 8.4, 30.71], [0.61, 6.18, 29.16], [0.44, 8.43, 28.4], [2.35, 7.52, 27.67]], "largest_force_eV_per_A": 0.072}, "notes_on_the_results": {"warnings": ["The joined cell has rearranged, moving an atom of F in CaF₂ by 2.0 Å, and another search could end elsewhere.", "The crystals have begun to react or mix, and the values include that. These atoms have lost at least half of their shortest bonds to their own crystal, and are bonded to the other: 1 F of CaF₂ (from Ca to Nd)."]}, "run_times": ["structure search with the learned potential PET-MAD and D3 (198 atoms): 442 s on 16 vCPUs (AMD EPYC).", "r²SCAN+rVV10 potentials and edges of a bulk crystal in our DFT code, 2 runs (3 to 6 atoms): 4 to 9 s each on 16 vCPUs (AMD EPYC, Intel Xeon).", "HSE06 band edges of a bulk crystal in our DFT code (6 atoms): 16 s on 16 vCPUs (AMD EPYC).", "HSE06 band edges of a bulk crystal in our DFT code (3 atoms): 5 s on 16 vCPUs (Intel Xeon).", "r²SCAN+rVV10 relaxation of a slab in our DFT code, 3 runs (90 to 198 atoms): 42 to 1,058 s each on 16 vCPUs (AMD EPYC).", "r²SCAN+rVV10 single point of a slab in our DFT code, 3 runs (90 to 198 atoms): 47 to 384 s each on 16 vCPUs (AMD EPYC, Intel Xeon)."]}